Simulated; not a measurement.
{"formula": "Rb2TiSb2", "space_group": "Ibam", "property": "band gap", "method": {"name": "HSE06, without phonons or spin–orbit coupling, but for the values that name the coupling", "program": "dft", "known_error": "In our tests on 27 semiconductors to which it gave under 1 eV, HSE06 missed the measured gap by 0.2 eV on average."}, "notes": ["HSE06's band edges were sought on its k-mesh, at points where the ground state's bands lie at or near their edges, and where its own levels pointed to a narrower gap. So a place that symmetry doesn't fix is usually taken from those bands, and is only rough.", "The change that spin–orbit coupling makes to the gap is from HSE06 made self-consistent with it.", "Coordinates of k are in the reciprocal axes of the conventional cell."], "values": {"band_gap_eV": 0.67, "gap_type": "indirect, but nearly direct", "valence_top_at": "zone-boundary point k = (0, 1, 0)", "conduction_bottom_at": "near k = (0, 1, 0.07)", "least_direct_gap_eV": 0.69, "least_direct_gap_at": "zone-boundary point k = (0, 1, 0)", "band_gap_with_spin_orbit_eV": 0.66, "least_direct_gap_with_spin_orbit_eV": 0.68}, "structure": {"cell": {"a": 7.751, "b": 14.779, "c": 6.977}, "sites": [["Rb", "8j", 0.1589, 0.3507, 0], ["Ti", "4a", 0, 0, 0.25], ["Sb", "8j", 0.1802, 0.1004, 0]], "relaxed_in": "r²SCAN+rVV10", "starting_structure": "a guess, made by putting other elements into another crystal's structure, and relaxing or resizing it with learned potentials"}, "ground_state": {"method": "r²SCAN+rVV10", "program": "dft", "energy_above_hull_meV_per_atom": 3, "band_gap_eV": 0.36, "band_gap_with_spin_orbit_eV": 0.35, "magnetic_order": "none"}, "notes_on_the_results": {"notes": ["At their nearest, the two edges' k-points lie 0.06 Å⁻¹ apart.", "The coupling changes the ground state's gap by at most a third, and on average narrows its direct gaps by under a third of the least one, so the bands are taken not to be inverted by it."]}, "run_times": {"this_property": ["HSE06 single point with band energies, 3 runs (10 atoms, bands at 5 k-points): from 18 s (32 k-points) to 38 s (48 k-points) on 16 vCPUs (Intel Xeon), summing to 88 s.", "HSE06+SOC single point with band energies (10 atoms, 32 k-points, bands at 1 k-point): 2.6 min on 32 vCPUs (Intel Xeon).", "Together these used 1.8 vCPU-hours."]}}